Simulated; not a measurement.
{"material": "amorphous Si₅₈Y₃₅Al₇ oxynitride with 30% N", "family": "silicate, aluminate and oxynitride glasses", "design": {"Al": 7, "Mg": 0, "Sr": 0, "La": 0, "Y": 35, "Sc": 0, "Ta": 0, "Ti": 0, "nitrogen": 30}, "nominal_atomic_percent": {"Si": 22.69, "Y": 13.69, "Al": 2.74, "O": 42.62, "N": 18.27}, "method": "One small cell of this glass, which a learned potential quenched from the melt. r²SCAN in the DFT code relaxed the atoms without spin, in a cell whose volume the potential had set, and HSE06 was run on the result. A gap lies between a cell's highest filled and lowest empty levels at Γ, so tail and defect states count. The formation energy is from the elements' crystals and O₂ and N₂ molecules, with no correction. The quench is many orders of magnitude faster than any real melt's, and the glass has no hydrogen or pores, so a deposited film may be denser or lighter. This composition may crystallise, unmix or lose nitrogen when it is really melted.", "check_against_measurements": "None of these values has been checked against measurements.", "atoms_in_the_cell": {"Al": 2, "N": 15, "O": 35, "Si": 19, "Y": 11}, "shows_crystalline_order": false, "formation_energy_ev_per_atom": -2.624, "r2scan_gap_ev": 3.282, "hse06_gap_ev": 4.158, "relaxation": {"converged": true, "steps": 11, "energy_change_ev": -0.245, "largest_force_left_ev_per_angstrom": 0.033}, "structure_from_the_learned_potential": {"cubic_cell_side_angstrom": 10.194, "positions_angstrom": {"Al": [[6.298, 2.036, 4.632], [1.897, 8.267, 3.691]], "N": [[5.19, 3.97, 0.871], [0.237, 4.789, 9.432], [8.015, 1.3, 7.509], [4.402, 5.016, 3.414], [9.273, 6.857, 5.151], [1.241, 7.43, 9.68], [9.206, 6.82, 7.993], [1.467, 8.17, 6.297], [2.927, 1.048, 9.167], [2.168, 6.489, 4.269], [6.049, 8.027, 0.93], [0.964, 2.388, 0.366], [9.233, 3.891, 1.934], [0.322, 0.821, 8.294], [2.063, 3.721, 3.165]], "O": [[8.522, 10.116, 10.052], [4.276, 1.095, 1.591], [8.34, 1.292, 2.25], [2.4, 1.115, 2.993], [8.06, 8.396, 2.603], [9.797, 4.391, 6.775], [5.95, 7.742, 3.974], [1.848, 2.121, 5.503], [1.718, 3.119, 7.958], [3.294, 8.114, 1.142], [5.787, 9.97, 2.799], [9.162, 9.582, 6.138], [6.723, 5.323, 9.178], [4.053, 7.065, 6.122], [4.551, 1.204, 4.473], [6.799, 0.388, 5.348], [0.108, 1.895, 3.696], [7.397, 5.337, 6.448], [4.29, 8.905, 9.125], [8.149, 2.635, 4.528], [1.981, 5.511, 7.032], [2.277, 5.753, 1.63], [5.712, 3.133, 5.936], [4.736, 3.9, 8.39], [0.99, 7.981, 2.111], [8.966, 6.823, 0.47], [4.268, 0.345, 7.118], [5.714, 1.111, 9.277], [0.388, 9.152, 4.131], [6.904, 5.303, 2.98], [6.082, 2.791, 2.978], [3.421, 9.192, 3.734], [8.646, 2.621, 9.653], [6.79, 8.818, 7.275], [4.416, 6.357, 9.669]], "Si": [[8.917, 2.609, 3.038], [1.932, 7.221, 0.997], [8.926, 1.065, 8.955], [9.863, 3.494, 0.366], [4.017, 0.442, 3.092], [6.41, 8.46, 2.554], [5.645, 4.339, 2.485], [0.902, 4.546, 7.829], [10.025, 6.482, 9.447], [8.921, 5.957, 6.552], [7.633, 10.058, 6.656], [1.463, 1.821, 9.056], [10.097, 8.32, 5.495], [5.201, 4.891, 9.634], [2.42, 6.753, 5.961], [4.405, 0.349, 8.773], [2.741, 5.255, 3.206], [4.572, 7.834, 0.198], [1.714, 2.3, 3.88]], "Y": [[6.934, 3.51, 7.752], [9.836, 1.761, 6.022], [1.802, 9.122, 8.312], [3.733, 2.487, 6.716], [3.016, 2.802, 1.239], [4.972, 9.188, 5.474], [8.855, 6.177, 2.701], [6.402, 1.419, 1.136], [7.336, 7.511, 9.16], [9.606, 9.713, 1.972], [5.723, 5.841, 5.008]]}}, "structure_relaxed_by_dft": {"cubic_cell_side_angstrom": 10.194, "positions_angstrom": {"Al": [[6.308, 2.053, 4.626], [1.902, 8.291, 3.633]], "N": [[5.303, 3.956, 0.84], [0.157, 4.77, 9.428], [8.011, 1.318, 7.527], [4.381, 5.014, 3.318], [9.311, 6.892, 5.135], [1.226, 7.357, 9.68], [9.189, 6.833, 7.995], [1.447, 8.211, 6.32], [2.971, 1.047, 8.922], [2.174, 6.559, 4.288], [5.99, 7.931, 0.902], [1.096, 2.473, 0.367], [9.275, 3.853, 1.963], [0.326, 0.831, 8.376], [2.031, 3.771, 3.388]], "O": [[8.542, 9.99, 9.992], [4.259, 1.206, 1.57], [8.392, 1.256, 2.27], [2.419, 1.216, 2.987], [7.981, 8.343, 2.599], [9.739, 4.4, 6.783], [5.859, 7.739, 3.922], [1.902, 1.98, 5.566], [1.655, 3.133, 7.917], [3.266, 8.014, 1.158], [5.753, 9.97, 2.719], [9.196, 9.632, 6.139], [6.734, 5.401, 9.103], [4.023, 7.081, 6.15], [4.585, 1.205, 4.448], [6.844, 0.401, 5.301], [0.114, 1.928, 3.828], [7.391, 5.397, 6.357], [4.184, 8.824, 9.098], [8.145, 2.674, 4.541], [1.905, 5.551, 7.029], [2.21, 5.676, 1.669], [5.702, 3.138, 5.932], [4.828, 3.861, 8.377], [0.969, 7.942, 2.098], [8.961, 6.847, 0.501], [4.515, 0.337, 7.104], [5.761, 0.855, 9.402], [0.39, 9.151, 4.093], [6.916, 5.309, 3.025], [6.103, 2.832, 3.0], [3.404, 9.242, 3.66], [8.683, 2.526, 9.758], [6.85, 8.831, 7.243], [4.342, 6.264, 9.677]], "Si": [[8.946, 2.573, 3.075], [1.899, 7.148, 1.001], [8.915, 1.03, 8.971], [9.897, 3.463, 0.395], [4.013, 0.496, 3.042], [6.333, 8.437, 2.498], [5.679, 4.356, 2.462], [0.853, 4.567, 7.833], [9.978, 6.461, 9.456], [8.905, 6.01, 6.525], [7.646, 10.094, 6.629], [1.519, 1.841, 9.06], [10.11, 8.367, 5.475], [5.264, 4.885, 9.608], [2.393, 6.803, 5.983], [4.451, 0.254, 8.751], [2.71, 5.292, 3.281], [4.512, 7.748, 0.171], [1.721, 2.291, 3.976]], "Y": [[6.999, 3.619, 7.647], [9.884, 1.817, 6.094], [1.717, 9.096, 8.34], [3.751, 2.415, 6.799], [3.019, 2.993, 1.43], [4.989, 9.227, 5.4], [8.86, 6.119, 2.725], [6.392, 1.548, 1.129], [7.365, 7.643, 9.174], [9.503, 9.593, 1.907], [5.649, 5.865, 4.975]]}}, "run_times": ["a learned potential's quench at 7 K/ps in LAMMPS, 4 melts to a run, 4 runs (399 to 401 atoms): 5,465 to 5,911 s each on 4 vCPUs (AMD EPYC).", "a learned potential's quench of 6 small cells in LAMMPS (82 atoms): 222 s on 4 vCPUs (AMD EPYC).", "r²SCAN relaxation, 6 runs (79 to 82 atoms): 23 to 107 s each on 16 vCPUs (AMD EPYC, Intel Xeon).", "r²SCAN single point, 6 runs (79 to 82 atoms): 6 to 11 s each on 16 vCPUs (AMD EPYC).", "HSE06 single point, 6 runs (79 to 82 atoms): 14 to 26 s each on 16 vCPUs (AMD EPYC, Intel Xeon)."]}